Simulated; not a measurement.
{"reaction": "InF3 + GeH3 → InF2 + GeH3F", "what": "Abstraction in the gas: GeH3 takes F from In.", "about": "One reaction of two uncharged molecules in the gas. The first is a precursor for atomic layer or chemical vapour deposition, a fragment of one or the product of its earlier exchanges, and the other a co-reactant, etchant, by-product or radical that it may meet. Such reactions run where doses overlap, and are only analogues of those on a surface. The reaction was listed by rule, so the same pair may react faster in another way, and its molecules may never have been made. Each is taken as a monomer, though some, such as BH3 and many of Al's, dimerise. Formulas show which atoms are joined, and no multiple bonds.", "method": {"program": "PySCF 2.15.1, in Gaussian basis sets with density fitting. Elements beyond Kr have scalar-relativistic core potentials, and lighter ones no relativity.", "search": "The learned potential OrbMol-v2 searched each molecule's shapes, conformers and spins. It sought the path from random guesses with the bonds half made, and by drawing the free molecules together, and followed each saddle down on both sides. Isomers of one complex are taken to interconvert freely.", "structures": "The lowest few forms of each molecule and the lowest path's saddles were relaxed in ωB97X-D3(BJ), in def2-TZVP with def2-SVP on C and H. So were that path's intermediates, and the reactants' complex and the deepest one where the potential binds them by over 34 kJ/mol, in one whole spin. That functional also gave the harmonic vibrations (by finite differences), the dipoles, the Mayer bond orders and the Hirshfeld charges, whose free atoms are spherical, spin-restricted Hartree–Fock ones.", "energies": "Single points on those structures in def2-TZVPD, with no counterpoise correction. ωB97M-V is the main method, and each molecule has the spin that is lowest in it. Open shells are unrestricted, and so is a singlet saddle, pair's complex or molecule with a partly filled d shell, where ωB97X-D3(BJ) finds that lower. Those states were tested for stability only in that functional, from which the others start. The d⁰ molecules of Cr, Ru and Os were tested too, unless a doubt says otherwise, but are taken as open shells only where all four functionals prefer that by 8 kJ/mol or more, since exact exchange favours it. Other singlet molecules are restricted and untested. r²SCAN has no exact exchange, and usually puts barriers too low. Spin–orbit coupling is left out, but for the levels of free O, OH and halogen atoms, which are from separate first-order PBE0 runs in our DFT code.", "CCSD(T)": "On restricted Hartree–Fock orbitals with a frozen core, in def2-TZVPP, plus MP2's change on going to def2-QZVPP. It isn't extrapolated to a complete basis. Transition metals' outer s and p shells, and the d shells of Ga to Br and In to I, are correlated in these valence bases with no counterpoise correction, which overbinds their saddles and complexes (by up to 26 kJ/mol, or 39%, in a few tests in MP2).", "thermal_terms": "Ideal gases at 1 bar, of rigid rotors with unscaled harmonic vibrations, each in one conformer. The entropy of modes under about 100 cm⁻¹ is damped by Grimme's formula. All the methods share these terms.", "rates": "Transition-state theory from the free reactants over each saddle, with Eckart's tunnelling. That is in series with their meeting, as hard spheres 5 Å across, and with the products' parting, by detailed balance with such a meeting (or for a single product, with its falling apart at kT/h). They're forward rates, in the limit of high pressure, with any complex in a steady state. An error of 10 kJ/mol changes one eightfold at 300 °C. The shared entropies' error can be tenfold too, and isn't in the spread."}, "known_errors": ["Against measurements on small molecules, ωB97M-V missed three of our five marks. Its reaction enthalpies are off by 7 kJ/mol on average (8%) in 27 cases with no transition metal, which passed, and by 20 (24%) in 14 with one, which missed. Its 16 rates of abstraction are off threefold on average, which passed. Its 12 other rates are off twentyfold, and their changes between like cases by 106%, which missed. The worst are its only two of transition metals: Ti(NMe2)4 with NH3 is ten million times too slow, for no known reason, and Fe(CO)4 with H2, which changes spin, 20,000 times too fast. Its 20 activation energies are off by 7 kJ/mol (42%), which missed. In that order CCSD(T), which lacks that Ti case, is off by 6%, 16%, elevenfold, eightfold and 21%. Four more cases have no calculated rate. Nearly all the rates are of silanes and germanes, and none is of Mo, W, Ru, Rh or Ir, nor of an exchange between centres, a silylation, an addition to an oxo or a transfer of O.", "In 47 random cases with a rate, most of them small, a separate search from other random starts gave one over ten times higher in 1 (2%), by 300,000 times, and over ten times lower in 2.", "DFT refines only the potential's lowest saddle for a stage, unless that fails. "], "molecules": {"InF3": {"spin": "singlet", "reacting_bonds": ["In–F 1.92 Å, order 0.91"], "charges_e": ["In +0.99"], "dipole_D": 0.01, "symmetry_number": 6}, "GeH3": {"spin": "doublet", "dipole_D": 0.02, "symmetry_number": 3}, "InF2": {"spin": "doublet", "charges_e": ["In +0.71"], "dipole_D": 3.34, "symmetry_number": 2}, "GeH3F": {"spin": "singlet", "reacting_bonds": ["Ge–F 1.75 Å, order 0.92"], "charges_e": ["Ge +0.41"], "dipole_D": 2.18, "symmetry_number": 3}}, "reaction_enthalpy_at_298_K_kJ_mol": {"ωB97M-V": -103.9, "PW6B95-D3(BJ)": -114.3, "PBE0-D3(BJ)": -108.7, "r²SCAN-D4": -107.3, "CCSD(T)": -97.9, "range": "16.4 kJ/mol, 15% of their mean size", "signs": "agree"}, "of_which_zero_point_kJ_mol": 7.9, "reaction_entropy_at_298_K_J_mol_K": 4.4, "ωB97M-V_reaction_free_energy_at_1_bar_kJ_mol": {"100 °C": -105.7, "200 °C": -106.1, "300 °C": -106.5, "400 °C": -106.8}, "paths": [{"whole_spin": "doublet", "tries": 80, "path": "The lowest found. A lower one may exist.", "stages": [{"no_barrier": "On the potential the free reactants can fall together into the products' complex with no barrier. ωB97X-D3(BJ) single points at 18 places on that approach, from +0 to -180 kJ/mol over those molecules in their lowest spins, show none over 4 kJ/mol, though one between two of them wouldn't show, and that functional and basis tend to bind more than ωB97M-V does."}], "lowest_complexes_found": [{"what": "the products' complex", "enthalpy_over_the_free_reactants_at_298_K_kJ_mol": {"ωB97M-V": -167.3, "PW6B95-D3(BJ)": -170.9, "PBE0-D3(BJ)": -162.9, "r²SCAN-D4": -170.1, "range": "8.0 kJ/mol, 5% of their mean size", "signs": "agree"}, "entropy_at_298_K_J_mol_K": -131.6, "parting": ["In–F 2.29 Å, order 0.21"], "forming": ["Ge–F 1.81 Å, order 0.69"], "charge_on_the_first_reactants_atoms_e": -0.33, "spin_on_them": 0.99}, {"what": "the reactants' complex", "enthalpy_over_the_free_reactants_at_298_K_kJ_mol": {"ωB97M-V": -45.6, "PW6B95-D3(BJ)": -52.6, "PBE0-D3(BJ)": -53.5, "r²SCAN-D4": -58.9, "range": "13.3 kJ/mol, 25% of their mean size", "signs": "agree"}, "entropy_at_298_K_J_mol_K": -113.5, "parting": ["In–F 1.95 Å, order 0.83"], "forming": ["Ge–F 3.56 Å, order 0.03"], "other_bonds_between_the_two": ["In–Ge 2.83 Å, order 0.40"], "charge_on_the_first_reactants_atoms_e": -0.3, "spin_on_them": 0.35}]}], "rates": {"no_saddle": "The methods enter only by the reaction's free energy, so their agreement says nothing of the rate's error.", "°C": [100, 200, 300, 400], "log10_rate_constant_cm3_per_molecule_and_s": {"hard spheres": [-9.5, -9.5, -9.4, -9.4]}, "ωB97M-V_log10_chance_per_collision": [0.0, 0.0, 0.0, 0.0], "ωB97M-V_limited_at_300_°C_by": "the reactants' meeting, so this is only a ceiling, and the need to line up can make the real rate far lower"}, "run_times": ["search over shapes, conformers and spins, with the learned potential OrbMol-v2, 4 runs (3 to 5 atoms): 11 to 21 s each on 4 vCPUs (AMD EPYC, Intel Xeon).", "ωB97X-D3(BJ) relaxations and vibrations, and single points in four functionals, in PySCF, 4 runs (3 to 5 atoms): 32 to 75 s each on 4 vCPUs (AMD EPYC, Intel Xeon).", "search for a reaction's path, with the learned potential OrbMol-v2 (8 atoms): 98 s on 16 vCPUs (Intel Xeon).", "ωB97X-D3(BJ) single points along a path, in PySCF (8 atoms): 417 s on 8 vCPUs (AMD EPYC).", "ωB97X-D3(BJ) relaxation of a complex, its vibrations, and single points in four functionals, in PySCF, 2 runs (8 atoms): 623 to 697 s each on 8 vCPUs (AMD EPYC).", "CCSD(T) in a triple-zeta basis, and MP2 in that and a quadruple-zeta one, in PySCF, 4 runs (3 to 5 atoms): 47 to 266 s each on 4 vCPUs (AMD EPYC, Intel Xeon)."]}